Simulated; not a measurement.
{"material": "Pna2₁ BiInO₃(100) on Pm-3m KZnF₃(110)", "family": "junctions of semiconductors and insulators", "design": {"substrate": "KZnF3", "film": "BiInO3", "fit": 1}, "method": "One abrupt interface between two stoichiometric slabs in vacuum, at 0 K, with the film strained to the substrate. Indices are on the axes of each space group's standard setting. Each crystal was relaxed beforehand in r²SCAN+rVV10 in VASP. The learned potential PET-MAD ranked its faces and endings, and with D3 chose the arrangement, and but for magnetic metals and some other magnets set the film's thinning and inner displacements and each slab's far face, which DFT holds as they are. r²SCAN+rVV10 in our DFT code (PAW, 480 eV, dipole correction) relaxed up to 6 Å on each side of the interface, and the same atoms of each slab alone, for up to three pairs of endings. The values are those of the pair with the highest work of separation less the cost of its two cuts, which is the potential's less what the bare slabs gain in DFT. Band edges are those of the unstrained bulk crystals in HSE06, plus any spin–orbit shift, lined up by the atoms' potentials in each slab's middle, and followed to the interface along any field there. The spin–orbit shifts of BiInO₃ are HSE06's own, on that build. They're how far the whole zone's edges move, against the mean potential, when the coupling is turned on. The spin–orbit shifts of KZnF₃ are from r²SCAN in VASP.", "check_against_measurements": {"summary": "The valence offsets were compared with published measurements on 103 pairs, whatever face was measured, and the conduction offsets on 40, many of them derived from measured gaps. They were 0.91 and 0.93 eV off (root mean square). Half of the valence offsets were within 0.38 eV, but 19 missed by over 1 eV, and the worst by 3.9 eV. Sorted afterwards, those with a face that is said to be made neutral by a partly filled plane, or with a warning of a field, did no better than predicting no change, and those with a gap of over 6 eV were about 1.2 eV off. The work and the dipole are unchecked. About a fifth of the library was added after this comparison: most of its magnets, ordered alloys and semimetals, every crystal of over 24 atoms, and those with Pr, Nd or a noble gas.", "properties": {"valence offset": {"bar": "missed, with a mean error in a change of 0.92 eV, against a bar of 0.35 and 1.76 for predicting no change", "least_change_taken_as_resolved": "0.95 eV"}, "conduction offset": {"bar": "missed, with a mean error in a change of 0.70 eV, against a bar of 0.35 and 1.42 for predicting no change", "least_change_taken_as_resolved": "0.95 eV"}}}, "warnings": ["Nothing tests how far the two crystals would react in time, or whether this interface could be grown. Other faces, endings or oxygen contents can give very different values."], "caution": "Some of these results are doubtful; see the notes after them.", "substrate": {"formula": "KZnF3", "space_group": "Pm-3m", "lattice_lengths_A": [4.034, 4.034, 4.034], "face": "(110)", "cells_in_the_ending": 1, "outer_planes_before_relaxing": "F, KZnF at 1.4 Å, F₂ at 2.9 Å (the cut goes through a plane of F₂, and leaves it partly filled, with F)", "on_the_relaxed_bare_face": "each element's outermost atom lies at a depth of 0.0 Å for F, 1.0 Å for K and 1.2 Å for Zn", "hse06_gap_eV": 6.38, "r2scan_rvv10_gap_without_spin_orbit_coupling_eV": 4.61, "spin_orbit_coupling_included": true, "bare_ionisation_energy_eV": 9.14, "bare_electron_affinity_eV": 2.77}, "film": {"formula": "BiInO3", "space_group": "Pna2_1", "lattice_lengths_A": [5.972, 5.618, 8.322], "face": "(100)", "cells_in_the_ending": 1, "outer_planes_before_relaxing": "O₂, BiO at 0.9 Å, In₂O at 1.3 Å, Bi at 1.6 Å", "on_the_relaxed_bare_face": "each element's outermost atom lies at a depth of 0.0 Å for O, 0.5 Å for Bi and 1.1 Å for In", "note": "The lattice lengths are the unstrained crystal's, and the bare levels the strained film's.", "hse06_gap_eV": 3.68, "r2scan_rvv10_gap_without_spin_orbit_coupling_eV": 3.42, "spin_orbit_coupling_included": true, "bare_ionisation_energy_eV": 6.86, "bare_electron_affinity_eV": 3.18}, "fit": "1 cell of BiInO₃(100) on 2 of KZnF₃(110), with [010] along [1-10], in 46.0 Å² and 140 atoms; the film is strained by +1.6% and −3.0% in the plane and +0.8% along its normal", "values": {"valence_offset_eV": 1.82, "conduction_offset_eV": -0.88, "work_of_separation_J_per_m2": 1.69, "shortest_distance_across_A": 1.97, "interface_dipole_eV": -0.46, "alignment": "straddling (type I), with the lower conduction edge in BiInO₃ and the higher valence edge in BiInO₃"}, "standard_errors": {}, "definitions": {"valence_offset_eV": "The film's valence edge less the substrate's.", "conduction_offset_eV": "The film's conduction edge less the substrate's.", "work_of_separation_J_per_m2": "The energy to part the interface into two relaxed slabs, with the film still strained.", "shortest_distance_across_A": "The shortest distance between an atom of the substrate and one of the film.", "interface_dipole_eV": "How far joining raises the film's levels against the substrate's, from where a common vacuum level puts them."}, "search": ["the learned potential PET-MAD, with D3's dispersion, relaxed 32 placings, and has a work of separation of 1.66 J/m² for this one", "KZnF₃ ends, before relaxing and in one cell of its face, in F, KZnF at 1.4 Å, F₂ at 2.9 Å (the cut goes through a plane of F₂, and leaves it partly filled, with F)", "BiInO₃ ends, before relaxing and in one cell of its face, in O₂, BiO at 0.9 Å, In₂O at 1.3 Å, Bi at 1.6 Å"], "other_endings": [], "bonding": "shortest distance across 1.97 Å (O–Zn, the film's atom first); contacts within 1.17 times their covalent radii and 0.7 Å of both atoms' shortest: O–Zn 4.3 per nm² at 1.97–1.98 Å, In–F 4.3 per nm² at 2.16–2.17 Å, O–K 2.2 per nm² at 2.79 Å", "structure": {"cell_A": [[0.0, 5.706, 0.0], [-8.069, 0.0, 0.0], [0.0, 0.0, 53.76]], "symbols": "F K Zn F F F K Zn F F F K Zn F F F K Zn F F F K Zn F F F K Zn F F F K Zn F F F K Zn F F F K Zn F F F K Zn F F F K Zn F F F K Zn F F F K Zn F F F K Zn F F O O Bi O In In O Bi O O O O Bi O In In O Bi O O O O Bi O In In O Bi O O O O Bi O In In O Bi O O O O Bi O In In O Bi O O O O Bi O In In O Bi O O O O Bi O In In O Bi O O", "substrate_atoms": 70, "positions_from_the_learned_potential_A": [[-2.02, 4.29, 6.77], [-4.04, 5.52, 7.85], [-2.02, 2.87, 7.99], [-4.04, 2.56, 7.93], [-2.02, 1.28, 9.18], [-2.02, 4.13, 9.53], [-4.03, 2.81, 10.8], [-2.02, 5.7, 10.77], [-4.03, 0.02, 10.78], [-2.02, 4.28, 12.21], [-2.02, 1.43, 12.21], [-4.03, 0.0, 13.64], [-2.02, 2.85, 13.64], [-4.03, 2.85, 13.64], [-2.02, 1.43, 15.06], [-2.02, 4.28, 15.06], [-4.03, 2.85, 16.49], [-2.02, 0.0, 16.49], [-4.03, 0.0, 16.49], [-2.02, 4.28, 17.91], [-2.02, 1.43, 17.91], [-4.03, 0.0, 19.34], [-2.02, 2.85, 19.34], [-4.03, 2.85, 19.34], [-2.02, 1.43, 20.77], [-2.02, 4.28, 20.77], [-4.04, 2.87, 22.16], [-2.01, 5.7, 22.18], [-4.03, 0.05, 22.14], [-2.08, 4.24, 23.59], [-1.95, 1.41, 23.66], [-4.02, 0.08, 24.76], [-1.96, 2.86, 25.1], [-4.05, 2.76, 25.01], [-2.4, 4.62, 26.31], [-6.05, 4.29, 6.77], [-0.0, 5.52, 7.85], [-6.05, 2.87, 7.99], [-0.0, 2.56, 7.93], [-6.05, 1.28, 9.18], [-6.05, 4.13, 9.53], [-0.0, 2.81, 10.8], [-6.05, 5.7, 10.77], [-8.07, 0.02, 10.78], [-6.05, 4.28, 12.21], [-6.05, 1.43, 12.21], [0.0, 0.0, 13.64], [-6.05, 2.85, 13.64], [0.0, 2.85, 13.64], [-6.05, 1.43, 15.06], [-6.05, 4.28, 15.06], [0.0, 2.85, 16.49], [-6.05, 0.0, 16.49], [0.0, 0.0, 16.49], [-6.05, 4.28, 17.91], [-6.05, 1.43, 17.91], [0.0, 0.0, 19.34], [-6.05, 2.85, 19.34], [0.0, 2.85, 19.34], [-6.05, 1.43, 20.77], [-6.05, 4.28, 20.77], [-8.07, 2.86, 22.17], [-6.06, 0.0, 22.19], [-8.07, 5.69, 22.2], [-5.99, 4.23, 23.57], [-6.12, 1.41, 23.67], [-8.06, 0.07, 24.99], [-6.1, 2.89, 25.1], [-0.01, 3.12, 24.98], [-5.73, 4.68, 26.24], [-2.19, 4.0, 46.99], [-5.91, 4.01, 46.86], [-7.85, 3.15, 46.47], [-4.02, 0.89, 46.38], [-2.08, 0.06, 45.89], [-5.89, 0.09, 45.81], [-0.0, 5.14, 45.68], [-3.73, 3.0, 45.83], [-1.76, 2.0, 45.05], [-6.72, 1.91, 44.91], [-2.62, 4.72, 44.1], [-5.86, 4.94, 43.86], [-7.94, 0.09, 43.28], [-4.09, 2.22, 43.32], [-2.04, 2.92, 43.01], [-6.05, 2.94, 43.04], [-0.04, 3.64, 42.71], [-3.88, 0.08, 42.59], [-1.82, 1.03, 41.97], [-6.65, 1.2, 41.76], [-2.62, 4.05, 41.21], [-5.89, 3.87, 40.98], [-7.87, 2.95, 40.31], [-4.07, 0.79, 40.26], [-2.01, 0.11, 39.98], [-6.05, 0.1, 39.98], [-0.04, 5.11, 39.7], [-3.84, 2.94, 39.65], [-1.85, 2.04, 38.99], [-6.66, 1.85, 38.75], [-2.62, 4.71, 38.2], [-5.89, 4.89, 37.97], [-7.87, 0.1, 37.3], [-4.07, 2.26, 37.26], [-2.01, 2.95, 36.98], [-6.05, 2.96, 36.97], [-0.04, 3.65, 36.69], [-3.83, 0.1, 36.64], [-1.86, 1.02, 35.98], [-6.65, 1.2, 35.75], [-2.62, 4.05, 35.19], [-5.89, 3.87, 34.96], [-7.87, 2.95, 34.3], [-4.07, 0.79, 34.25], [-2.01, 0.11, 33.97], [-6.05, 0.1, 33.96], [-0.04, 5.11, 33.68], [-3.84, 2.94, 33.63], [-1.85, 2.04, 32.97], [-6.66, 1.85, 32.74], [-2.62, 4.71, 32.18], [-5.89, 4.89, 31.97], [-7.89, 0.11, 31.3], [-4.07, 2.26, 31.26], [-2.02, 2.96, 30.94], [-6.05, 2.98, 30.97], [-0.05, 3.66, 30.61], [-3.86, 0.1, 30.64], [-1.84, 1.01, 30.02], [-6.66, 1.23, 29.8], [-2.67, 4.05, 29.16], [-5.86, 3.91, 28.99], [-7.77, 3.03, 28.22], [-4.06, 0.79, 28.3], [-1.95, 0.15, 28.03], [-6.09, 0.17, 28.0], [-8.07, 5.15, 27.72], [-3.89, 2.9, 27.62], [-2.0, 1.93, 26.85], [-6.3, 1.96, 26.84]], "relaxed_positions_A": [[-2.02, 4.29, 6.77], [-4.04, 5.52, 7.85], [-2.02, 2.87, 7.99], [-4.04, 2.56, 7.93], [-2.02, 1.28, 9.18], [-2.02, 4.13, 9.53], [-4.03, 2.81, 10.8], [-2.02, 5.7, 10.77], [-4.03, 0.02, 10.78], [-2.02, 4.28, 12.21], [-2.02, 1.43, 12.21], [-4.03, 0.0, 13.64], [-2.02, 2.85, 13.64], [-4.03, 2.85, 13.64], [-2.02, 1.43, 15.06], [-2.02, 4.28, 15.06], [-4.03, 2.85, 16.49], [-2.02, 0.0, 16.49], [-4.03, 0.0, 16.49], [-2.02, 4.28, 17.91], [-2.02, 1.43, 17.91], [-4.03, 0.0, 19.34], [-2.02, 2.85, 19.34], [-4.03, 2.85, 19.34], [-2.02, 1.43, 20.77], [-2.02, 4.28, 20.77], [-4.04, 2.87, 22.18], [-2.01, 5.7, 22.19], [-4.03, 0.05, 22.14], [-2.08, 4.24, 23.58], [-1.95, 1.41, 23.66], [-4.02, 0.09, 24.77], [-1.97, 2.86, 25.11], [-4.05, 2.76, 24.98], [-2.39, 4.61, 26.3], [-6.05, 4.29, 6.77], [-0.0, 5.52, 7.85], [-6.05, 2.87, 7.99], [-0.0, 2.56, 7.93], [-6.05, 1.28, 9.18], [-6.05, 4.13, 9.53], [-0.0, 2.81, 10.8], [-6.05, 5.7, 10.77], [-8.07, 0.02, 10.78], [-6.05, 4.28, 12.21], [-6.05, 1.43, 12.21], [0.0, 0.0, 13.64], [-6.05, 2.85, 13.64], [0.0, 2.85, 13.64], [-6.05, 1.43, 15.06], [-6.05, 4.28, 15.06], [0.0, 2.85, 16.49], [-6.05, 0.0, 16.49], [0.0, 0.0, 16.49], [-6.05, 4.28, 17.91], [-6.05, 1.43, 17.91], [0.0, 0.0, 19.34], [-6.05, 2.85, 19.34], [0.0, 2.85, 19.34], [-6.05, 1.43, 20.77], [-6.05, 4.28, 20.77], [-8.07, 2.87, 22.19], [-6.06, 0.0, 22.19], [-8.07, 5.69, 22.18], [-6.0, 4.23, 23.56], [-6.12, 1.41, 23.67], [-8.06, 0.07, 25.0], [-6.09, 2.89, 25.11], [-0.01, 3.12, 24.96], [-5.74, 4.68, 26.22], [-2.19, 4.0, 46.99], [-5.91, 4.01, 46.86], [-7.85, 3.15, 46.47], [-4.01, 0.88, 46.38], [-2.08, 0.05, 45.89], [-5.88, 0.09, 45.82], [-0.0, 5.13, 45.68], [-3.73, 3.0, 45.84], [-1.76, 2.0, 45.05], [-6.72, 1.91, 44.91], [-2.62, 4.72, 44.1], [-5.86, 4.93, 43.86], [-7.93, 0.09, 43.28], [-4.09, 2.21, 43.32], [-2.04, 2.91, 43.01], [-6.05, 2.93, 43.04], [-0.04, 3.63, 42.71], [-3.88, 0.08, 42.6], [-1.82, 1.03, 41.97], [-6.65, 1.19, 41.76], [-2.62, 4.05, 41.21], [-5.89, 3.87, 40.98], [-7.87, 2.95, 40.32], [-4.07, 0.79, 40.26], [-2.01, 0.1, 39.99], [-6.05, 0.09, 39.98], [-0.04, 5.11, 39.7], [-3.84, 2.94, 39.65], [-1.85, 2.04, 38.99], [-6.66, 1.85, 38.75], [-2.62, 4.7, 38.2], [-5.89, 4.89, 37.97], [-7.87, 0.09, 37.31], [-4.07, 2.26, 37.26], [-2.01, 2.94, 36.98], [-6.05, 2.96, 36.97], [-0.04, 3.64, 36.69], [-3.83, 0.09, 36.64], [-1.86, 1.02, 35.98], [-6.65, 1.19, 35.75], [-2.62, 4.05, 35.2], [-5.89, 3.87, 34.96], [-7.87, 2.95, 34.3], [-4.07, 0.79, 34.25], [-2.01, 0.1, 33.97], [-6.05, 0.09, 33.96], [-0.04, 5.11, 33.68], [-3.84, 2.94, 33.63], [-1.85, 2.04, 32.97], [-6.66, 1.85, 32.74], [-2.62, 4.7, 32.19], [-5.9, 4.88, 31.97], [-7.88, 0.1, 31.29], [-4.07, 2.26, 31.25], [-2.01, 2.96, 30.94], [-6.05, 2.97, 30.98], [-0.04, 3.66, 30.6], [-3.86, 0.1, 30.65], [-1.85, 1.01, 30.0], [-6.66, 1.22, 29.79], [-2.66, 4.03, 29.16], [-5.87, 3.9, 28.99], [-7.77, 3.03, 28.22], [-4.06, 0.78, 28.28], [-1.95, 0.13, 28.03], [-6.08, 0.17, 28.0], [-8.06, 5.14, 27.72], [-3.88, 2.89, 27.63], [-2.01, 1.91, 26.84], [-6.31, 1.96, 26.83]], "largest_force_eV_per_A": 0.048}, "notes_on_the_results": {"warnings": ["KZnF₃'s bare levels, and so the dipole, are those of its partly filled plane, and may be far from a real surface's. So may the line-up, where the crystals hardly bond.", "The comparison with measurements had no search of the whole zone, and took every spin–orbit shift from r²SCAN, so it doesn't test how the edges of BiInO₃ are found here."]}, "run_times": ["structure search with the learned potential PET-MAD and D3 (140 atoms): 356 s on 16 vCPUs (AMD EPYC).", "r²SCAN+rVV10 potentials and edges of a bulk crystal in our DFT code, 2 runs (5 to 20 atoms): 6 to 10 s each on 16 vCPUs (AMD EPYC).", "HSE06 band edges of a bulk crystal in our DFT code (5 atoms): 7 s on 16 vCPUs (AMD EPYC).", "HSE06 band edges of a bulk crystal in our DFT code (20 atoms): 13 s on 60 vCPUs (AMD EPYC).", "r²SCAN+rVV10 relaxation of a slab in our DFT code, 3 runs (70 to 140 atoms): 93 to 196 s each on 16 vCPUs (AMD EPYC, Intel Xeon).", "r²SCAN+rVV10 single point of a slab in our DFT code, 3 runs (70 to 140 atoms): 58 to 139 s each on 16 vCPUs (AMD EPYC, Intel Xeon).", "HSE06 band edges of KZnF₃, at listed points and over the zone, in our DFT code (5 atoms): 7 s on 16 vCPUs (AMD EPYC).", "HSE06 band edges of BiInO₃, at listed points and over the zone, in our DFT code (20 atoms): 39 s on 16 vCPUs (Intel Xeon).", "HSE06 band edges of BiInO₃ over the zone, without and with spin–orbit coupling, each started from r²SCAN, in our DFT code (20 atoms): 426 s on 16 vCPUs (Intel Xeon)."]}